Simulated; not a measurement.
{"material": "Fm-3m GeTe(100) on I4mm Pb₂ZrTiO₆(110) [perovskite (100)]", "family": "junctions of semiconductors and insulators", "design": {"substrate": "Pb2ZrTiO6", "film": "GeTe Fm-3m", "fit": 1}, "method": "One abrupt interface between two stoichiometric slabs in vacuum, at 0 K, with the film strained to the substrate. Indices are on the axes of each space group's standard setting. Each crystal was relaxed beforehand in r²SCAN+rVV10 in VASP. The learned potential PET-MAD ranked its faces and endings, and with D3 chose the arrangement, and but for magnetic metals and some other magnets set the film's thinning and inner displacements and each slab's far face, which DFT holds as they are. r²SCAN+rVV10 in our DFT code (PAW, 480 eV, dipole correction) relaxed up to 6 Å on each side of the interface, and the same atoms of each slab alone, for up to three pairs of endings. The values are those of the pair with the highest work of separation less the cost of its two cuts, which is the potential's less what the bare slabs gain in DFT. Band edges are those of the unstrained bulk crystals in HSE06, plus any spin–orbit shift, lined up by the atoms' potentials in each slab's middle, and followed to the interface along any field there. The spin–orbit shifts of Pb₂ZrTiO₆ and GeTe are HSE06's own, on that build. They're how far the whole zone's edges move, against the mean potential, when the coupling is turned on.", "check_against_measurements": {"summary": "The valence offsets were compared with published measurements on 103 pairs, whatever face was measured, and the conduction offsets on 40, many of them derived from measured gaps. They were 0.91 and 0.93 eV off (root mean square). Half of the valence offsets were within 0.38 eV, but 19 missed by over 1 eV, and the worst by 3.9 eV. Sorted afterwards, those with a face that is said to be made neutral by a partly filled plane, or with a warning of a field, did no better than predicting no change, and those with a gap of over 6 eV were about 1.2 eV off. The work and the dipole are unchecked. About a fifth of the library was added after this comparison: most of its magnets, ordered alloys and semimetals, every crystal of over 24 atoms, and those with Pr, Nd or a noble gas.", "properties": {"valence offset": {"bar": "missed, with a mean error in a change of 0.92 eV, against a bar of 0.35 and 1.76 for predicting no change", "least_change_taken_as_resolved": "0.95 eV"}, "conduction offset": {"bar": "missed, with a mean error in a change of 0.70 eV, against a bar of 0.35 and 1.42 for predicting no change", "least_change_taken_as_resolved": "0.95 eV"}}}, "known_limit": "Our DFT code often warns that a k-mesh, which is shifted off Γ, lacks the crystal's symmetry. For 107 bulk crystals with that warning, the HSE06 gaps were within 0.1 eV of VASP's. Its effect on the slabs is untested.", "warnings": ["Pb₂ZrTiO₆ is a small ordered cell, which stands for a crystal whose mixed atoms are usually disordered. Its gap and band edges may differ from a random one's by a few tenths of an eV.", "Nothing tests how far the two crystals would react in time, or whether this interface could be grown. Other faces, endings or oxygen contents can give very different values."], "caution": "Some of these results are doubtful; see the notes after them.", "substrate": {"formula": "Pb2ZrTiO6", "space_group": "I4mm", "lattice_lengths_A": [5.683, 5.683, 8.287], "face": "(110)", "cells_in_the_ending": 1, "outer_planes_before_relaxing": "ZrTiO₄, Pb₂O₂ at 2.0 Å", "on_the_relaxed_bare_face": "each element's outermost atom lies at a depth of 0.0 Å for O, 0.1 Å for Zr, 0.2 Å for Ti and 1.7 Å for Pb", "hse06_gap_eV": 3.11, "r2scan_rvv10_gap_without_spin_orbit_coupling_eV": 2.58, "spin_orbit_coupling_included": true, "bare_ionisation_energy_eV": 5.81, "bare_electron_affinity_eV": 2.7}, "film": {"formula": "GeTe", "space_group": "Fm-3m", "lattice_lengths_A": [5.945, 5.945, 5.945], "face": "(100)", "cells_in_the_ending": 1, "outer_planes_before_relaxing": "GeTe, GeTe at 3.0 Å", "on_the_relaxed_bare_face": "each element's outermost atom lies at a depth of 0.0 Å for Te and 0.2 Å for Ge", "note": "The lattice lengths are the unstrained crystal's, and the bare levels the strained film's.", "hse06_gap_eV": 0.26, "r2scan_rvv10_gap_without_spin_orbit_coupling_eV": 0.12, "spin_orbit_coupling_included": true, "bare_ionisation_energy_eV": 4.24, "bare_electron_affinity_eV": 3.98}, "fit": "2 cells of GeTe(100) on 1 of Pb₂ZrTiO₆(110), with [010] along [1-11], in 33.3 Å² and 82 atoms; the film is strained by −1.4% and −4.4% in the plane and +0.0% along its normal", "values": {"valence_offset_eV": 2.64, "conduction_offset_eV": -0.21, "work_of_separation_J_per_m2": 0.84, "shortest_distance_across_A": 1.98, "interface_dipole_eV": 1.07, "alignment": "straddling (type I), with the lower conduction edge in GeTe and the higher valence edge in GeTe"}, "standard_errors": {}, "definitions": {"valence_offset_eV": "The film's valence edge less the substrate's.", "conduction_offset_eV": "The film's conduction edge less the substrate's.", "work_of_separation_J_per_m2": "The energy to part the interface into two relaxed slabs, with the film still strained.", "shortest_distance_across_A": "The shortest distance between an atom of the substrate and one of the film.", "interface_dipole_eV": "How far joining raises the film's levels against the substrate's, from where a common vacuum level puts them."}, "search": ["the learned potential PET-MAD, with D3's dispersion, relaxed 32 placings of 2 pairs of endings, and has a work of separation of 0.80 J/m² for this one", "Pb₂ZrTiO₆ ends, before relaxing and in one cell of its face, in ZrTiO₄, Pb₂O₂ at 2.0 Å", "GeTe ends, before relaxing and in one cell of its face, in GeTe, GeTe at 3.0 Å", "Pb₂ZrTiO₆'s indices are on its ordered cell's axes, and its (110) is the (100) face of its parent perovskite"], "other_endings": ["in the same DFT with Pb₂ZrTiO₆ ending in Pb₂O₂, ZrTiO₄ at 2.1 Å, which ranks 0.20 J/m² behind: valence offset +2.40 eV, conduction offset −0.45 eV, dipole +1.05 eV and work of separation 0.64 J/m², with a bare ionisation energy of 5.60 eV for Pb₂ZrTiO₆ and Ge–O nearest across (its joined cell's furthest atom, of Ge, moved 1.49 Å; less sure, for next to no gap in the joined cell and a rearranged joined cell)"], "bonding": "shortest distance across 1.98 Å (Ge–O, the film's atom first); contacts within 1.17 times their covalent radii and 0.7 Å of both atoms' shortest: Ge–O 3.0 per nm² at 1.98 Å, Te–Ti 3.0 per nm² at 2.98 Å, Te–Zr 3.0 per nm² at 3.03 Å", "structure": {"cell_A": [[5.772, 0.0, 0.0], [-0.177, 5.769, 0.0], [0.0, 0.0, 56.0]], "symbols": "O Pb Pb O Zr Ti O O O O O Pb Pb O Zr Ti O O O O O Pb Pb O Zr Ti O O O O O Pb Pb O Zr Ti O O O O O Pb Pb O Zr Ti O O O O Ge Te Ge Te Ge Te Ge Te Ge Te Ge Te Ge Te Ge Te Ge Te Ge Te Ge Te Ge Te Ge Te Ge Te Ge Te Ge Te", "substrate_atoms": 50, "positions_from_the_learned_potential_A": [[4.8, 1.56, 7.08], [4.1, 3.86, 7.18], [1.29, 1.42, 7.11], [1.71, 3.7, 7.21], [4.5, 1.13, 9.07], [1.47, 4.09, 9.03], [3.43, 2.86, 9.13], [-0.03, 5.16, 8.97], [2.82, 5.53, 8.99], [0.63, 2.26, 9.17], [1.75, 3.92, 11.04], [1.43, 1.33, 11.18], [4.19, 4.09, 11.13], [4.72, 1.11, 11.16], [1.51, 4.14, 13.12], [4.49, 1.24, 13.12], [0.11, 5.5, 13.12], [3.18, 2.52, 13.12], [0.28, 2.45, 13.12], [3.16, 5.42, 13.12], [4.69, 1.05, 15.07], [4.25, 4.28, 15.13], [1.45, 1.39, 15.13], [1.72, 3.93, 15.19], [4.48, 1.25, 17.14], [1.52, 4.12, 17.14], [3.08, 2.61, 17.14], [0.2, 5.4, 17.14], [3.07, 5.33, 17.14], [0.36, 2.53, 17.14], [1.72, 3.93, 19.09], [1.45, 1.39, 19.14], [4.25, 4.28, 19.14], [4.69, 1.05, 19.2], [1.51, 4.12, 21.13], [4.47, 1.25, 21.14], [0.11, 5.48, 21.25], [3.2, 2.54, 21.1], [0.28, 2.44, 21.14], [3.15, 5.43, 21.17], [4.64, 1.2, 23.12], [4.23, 4.19, 23.2], [1.4, 1.3, 23.14], [1.8, 3.85, 23.2], [4.53, 1.13, 25.15], [1.44, 4.1, 25.05], [3.35, 2.81, 25.44], [0.13, 5.36, 24.98], [2.95, 5.46, 25.05], [0.44, 2.52, 25.1], [4.4, 1.36, 48.7], [4.48, 4.09, 48.92], [4.36, 4.18, 46.05], [4.54, 1.22, 45.92], [4.5, 1.26, 42.94], [4.41, 4.15, 42.94], [4.41, 4.15, 39.96], [4.5, 1.26, 39.96], [4.5, 1.26, 36.99], [4.41, 4.15, 36.99], [4.41, 4.15, 34.02], [4.5, 1.26, 34.02], [4.42, 1.38, 31.13], [4.44, 4.12, 31.09], [4.07, 3.72, 27.03], [4.55, 1.15, 28.16], [1.42, 4.24, 48.7], [1.68, 1.2, 48.92], [1.56, 1.3, 46.05], [1.57, 4.11, 45.92], [1.52, 4.15, 42.94], [1.61, 1.26, 42.94], [1.61, 1.26, 39.96], [1.52, 4.15, 39.96], [1.52, 4.15, 36.99], [1.61, 1.26, 36.99], [1.61, 1.26, 34.02], [1.52, 4.15, 34.02], [1.42, 4.2, 31.09], [1.64, 1.23, 31.0], [1.49, 1.33, 28.23], [1.55, 4.08, 28.04]], "relaxed_positions_A": [[4.8, 1.56, 7.08], [4.1, 3.86, 7.18], [1.29, 1.42, 7.11], [1.71, 3.7, 7.21], [4.5, 1.13, 9.07], [1.47, 4.09, 9.03], [3.43, 2.86, 9.13], [-0.03, 5.16, 8.97], [2.82, 5.53, 8.99], [0.63, 2.26, 9.17], [1.75, 3.92, 11.04], [1.43, 1.33, 11.18], [4.19, 4.09, 11.13], [4.72, 1.11, 11.16], [1.51, 4.14, 13.12], [4.49, 1.24, 13.12], [0.11, 5.5, 13.12], [3.18, 2.52, 13.12], [0.28, 2.45, 13.12], [3.16, 5.42, 13.12], [4.69, 1.05, 15.07], [4.25, 4.28, 15.13], [1.45, 1.39, 15.13], [1.72, 3.93, 15.19], [4.48, 1.25, 17.14], [1.52, 4.12, 17.14], [3.08, 2.61, 17.14], [0.2, 5.4, 17.14], [3.07, 5.33, 17.14], [0.36, 2.53, 17.14], [1.72, 3.93, 19.09], [1.45, 1.39, 19.14], [4.25, 4.28, 19.14], [4.69, 1.05, 19.2], [1.51, 4.12, 21.14], [4.47, 1.24, 21.14], [0.11, 5.5, 21.25], [3.19, 2.53, 21.09], [0.28, 2.45, 21.11], [3.15, 5.44, 21.15], [4.63, 1.23, 23.12], [4.23, 4.15, 23.2], [1.41, 1.28, 23.17], [1.8, 3.84, 23.2], [4.52, 1.13, 25.15], [1.44, 4.1, 25.05], [3.31, 2.8, 25.39], [0.13, 5.37, 24.94], [2.95, 5.45, 25.03], [0.41, 2.53, 25.09], [4.45, 1.37, 48.71], [4.52, 4.1, 48.93], [4.41, 4.2, 46.06], [4.59, 1.23, 45.93], [4.55, 1.28, 42.94], [4.46, 4.16, 42.94], [4.46, 4.16, 39.97], [4.55, 1.28, 39.97], [4.55, 1.28, 37.0], [4.46, 4.16, 37.0], [4.46, 4.16, 34.02], [4.55, 1.28, 34.02], [4.44, 1.41, 31.14], [4.46, 4.17, 31.1], [4.06, 3.74, 26.97], [4.56, 1.19, 28.17], [1.47, 4.25, 48.71], [1.73, 1.21, 48.93], [1.61, 1.31, 46.06], [1.62, 4.12, 45.93], [1.57, 4.16, 42.94], [1.66, 1.28, 42.94], [1.66, 1.28, 39.97], [1.57, 4.16, 39.97], [1.57, 4.16, 37.0], [1.66, 1.28, 37.0], [1.66, 1.28, 34.02], [1.57, 4.16, 34.02], [1.47, 4.24, 31.11], [1.66, 1.27, 31.02], [1.54, 1.31, 28.22], [1.54, 4.1, 28.04]], "largest_force_eV_per_A": 0.019}, "notes_on_the_results": {"warnings": ["Spin–orbit coupling may close or invert GeTe's gap, so its edges may be out by a few tenths of an eV.", "The joined cell has next to no gap in r²SCAN, so the offsets depend on how the states there are filled.", "The joined cell has rearranged, moving an atom of Ge in GeTe by 1.3 Å, and another search could end elsewhere.", "The comparison with measurements had no search of the whole zone, and took every spin–orbit shift from r²SCAN, so it doesn't test how the edges of Pb₂ZrTiO₆ and GeTe are found here."]}, "run_times": ["structure search with the learned potential PET-MAD and D3 (82 atoms): 251 s on 16 vCPUs (AMD EPYC).", "r²SCAN+rVV10 potentials and edges of a bulk crystal in our DFT code, 2 runs (2 to 10 atoms): 3 to 7 s each on 16 vCPUs (AMD EPYC).", "HSE06 band edges of a bulk crystal in our DFT code, 2 runs (2 to 10 atoms): 5 to 39 s each on 16 vCPUs (AMD EPYC, Intel Xeon).", "r²SCAN+rVV10 relaxation of a slab in our DFT code, 5 runs (32 to 82 atoms): 62 to 465 s each on 16 vCPUs (AMD EPYC, Intel Xeon).", "r²SCAN+rVV10 single point of a slab in our DFT code, 5 runs (32 to 82 atoms): 27 to 133 s each on 16 vCPUs (AMD EPYC, Intel Xeon).", "HSE06 band edges of Pb₂ZrTiO₆, at listed points and over the zone, in our DFT code (10 atoms): 21 s on 16 vCPUs (AMD EPYC).", "HSE06 band edges of Pb₂ZrTiO₆ over the zone, without and with spin–orbit coupling, each started from r²SCAN, in our DFT code (10 atoms): 351 s on 16 vCPUs (Intel Xeon).", "HSE06 band edges of GeTe, at listed points and over the zone, in our DFT code (2 atoms): 10 s on 16 vCPUs (AMD EPYC).", "HSE06 band edges of GeTe over the zone, without and with spin–orbit coupling, each started from r²SCAN, in our DFT code (2 atoms): 27 s on 16 vCPUs (Intel Xeon)."]}